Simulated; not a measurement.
{"material": "R-3c TeO₃(10-11) on P2₁3 RuSi(100)", "family": "junctions of semiconductors and insulators", "design": {"substrate": "RuSi", "film": "TeO3", "fit": 1}, "method": "One abrupt interface between two stoichiometric slabs in vacuum, at 0 K, with the film strained to the substrate. Indices are on the axes of each space group's standard setting. Each crystal was relaxed beforehand in r²SCAN+rVV10 in VASP. The learned potential PET-MAD ranked its faces and endings, and with D3 chose the arrangement, and but for magnetic metals and some other magnets set the film's thinning and inner displacements and each slab's far face, which DFT holds as they are. r²SCAN+rVV10 in our DFT code (PAW, 480 eV, dipole correction) relaxed up to 6 Å on each side of the interface, and the same atoms of each slab alone, for up to three pairs of endings. The values are those of the pair with the highest work of separation less the cost of its two cuts, which is the potential's less what the bare slabs gain in DFT. Band edges are those of the unstrained bulk crystals in HSE06, plus any spin–orbit shift from r²SCAN in VASP, lined up by the atoms' potentials in each slab's middle, and followed to the interface along any field there.", "check_against_measurements": {"summary": "The valence offsets were compared with published measurements on 103 pairs, whatever face was measured, and the conduction offsets on 40, many of them derived from measured gaps. They were 0.91 and 0.93 eV off (root mean square). Half of the valence offsets were within 0.38 eV, but 19 missed by over 1 eV, and the worst by 3.9 eV. Sorted afterwards, those with a face that is said to be made neutral by a partly filled plane, or with a warning of a field, did no better than predicting no change, and those with a gap of over 6 eV were about 1.2 eV off. The work and the dipole are unchecked. About a fifth of the library was added after this comparison: most of its magnets, ordered alloys and semimetals, every crystal of over 24 atoms, and those with Pr, Nd or a noble gas.", "properties": {"valence offset": {"bar": "missed, with a mean error in a change of 0.92 eV, against a bar of 0.35 and 1.76 for predicting no change", "least_change_taken_as_resolved": "0.95 eV"}, "conduction offset": {"bar": "missed, with a mean error in a change of 0.70 eV, against a bar of 0.35 and 1.42 for predicting no change", "least_change_taken_as_resolved": "0.95 eV"}}}, "known_limit": "Our DFT code often warns that a k-mesh, which is shifted off Γ, lacks the crystal's symmetry. For 107 bulk crystals with that warning, the HSE06 gaps were within 0.1 eV of VASP's. Its effect on the slabs is untested.", "warnings": ["Nothing tests how far the two crystals would react in time, or whether this interface could be grown. Other faces, endings or oxygen contents can give very different values."], "caution": "Some of these results are doubtful; see the notes after them.", "substrate": {"formula": "RuSi", "space_group": "P2_13", "lattice_lengths_A": [4.701, 4.701, 4.701], "face": "(100)", "cells_in_the_ending": 1, "outer_planes_before_relaxing": "RuSi, RuSi at 1.1 Å, RuSi at 2.4 Å", "on_the_relaxed_bare_face": "each element's outermost atom lies at a depth of 0.0 Å for Ru and 0.0 Å for Si", "hse06_gap_eV": 0.7, "r2scan_rvv10_gap_without_spin_orbit_coupling_eV": 0.3, "spin_orbit_coupling_included": true, "bare_ionisation_energy_eV": 4.96, "bare_electron_affinity_eV": 4.27}, "film": {"formula": "TeO3", "space_group": "R-3c", "lattice_lengths_A": [4.883, 4.883, 13.041], "face": "(10-11)", "cells_in_the_ending": 2, "outer_planes_before_relaxing": "O, O₂ at 0.6 Å, Te₂ at 1.0 Å, O₂ at 1.4 Å", "on_the_relaxed_bare_face": "each element's outermost atom lies at a depth of 0.0 Å for O and 1.3 Å for Te", "note": "The lattice lengths are the unstrained crystal's, and the bare levels the strained film's.", "hse06_gap_eV": 3.15, "r2scan_rvv10_gap_without_spin_orbit_coupling_eV": 2.13, "spin_orbit_coupling_included": true, "bare_ionisation_energy_eV": 9.15, "bare_electron_affinity_eV": 6.0}, "fit": "2 cells of TeO₃(10-11) on 2 of RuSi(100), with [1-210] along [010], in 44.2 Å² and 152 atoms; the film is strained by +2.9% and −3.7% in the plane and −0.2% along its normal", "values": {"valence_offset_eV": -3.01, "conduction_offset_eV": -0.56, "work_of_separation_J_per_m2": 3.93, "shortest_distance_across_A": 1.63, "interface_dipole_eV": 1.18, "alignment": "staggered (type II), with the lower conduction edge in TeO₃ and the higher valence edge in RuSi"}, "standard_errors": {"valence_offset_eV": 0.2, "conduction_offset_eV": 0.2, "interface_dipole_eV": 0.2}, "definitions": {"valence_offset_eV": "The film's valence edge less the substrate's.", "conduction_offset_eV": "The film's conduction edge less the substrate's.", "work_of_separation_J_per_m2": "The energy to part the interface into two relaxed slabs, with the film still strained.", "shortest_distance_across_A": "The shortest distance between an atom of the substrate and one of the film.", "interface_dipole_eV": "How far joining raises the film's levels against the substrate's, from where a common vacuum level puts them.", "standard_errors": "Rough allowances for tied endings, a field in a slab, charge in r²SCAN's bands or a semimetal's gap on the k-mesh. They aren't statistical, and leave out the method's own error."}, "search": ["the learned potential PET-MAD, with D3's dispersion, relaxed 32 placings, and has a work of separation of 4.28 J/m² for this one", "RuSi ends, before relaxing and in one cell of its face, in RuSi, RuSi at 1.1 Å, RuSi at 2.4 Å", "TeO₃(10-11) is made neutral by a partly filled outer plane, and ends, before relaxing and in 2 cells of its face, in O, O₂ at 0.6 Å, Te₂ at 1.0 Å, O₂ at 1.4 Å"], "other_endings": [], "bonding": "shortest distance across 1.63 Å (O–Si, the film's atom first); contacts within 1.17 times their covalent radii and 0.7 Å of both atoms' shortest: O–Si 9.0 per nm² at 1.63–1.77 Å, O–Ru 6.8 per nm² at 2.08–2.14 Å, Te–Ru 2.3 per nm² at 2.56 Å", "structure": {"cell_A": [[4.701, 0.0, 0.0], [0.0, 9.402, 0.0], [0.0, 0.0, 56.0]], "symbols": "Ru Si Si Ru Ru Si Si Ru Ru Si Si Ru Ru Si Si Ru Ru Si Si Ru Ru Si Si Ru Ru Si Si Ru Ru Si Si Ru Ru Si Si Ru Ru Si Si Ru Ru Si Si Ru Ru Si Si Ru Ru Si Si Ru Ru Si Si Ru Ru Si Si Ru Ru Si Si Ru Ru Si Si Ru Ru Si Si Ru Ru Si Si Ru Ru Si Si Ru O O O Te Te O O O O O O Te Te O O O O O O Te Te O O O O O O Te Te O O O O O O Te Te O O O O O O Te Te O O O O O O Te Te O O O O O O Te Te O O O O O O Te Te O O O", "substrate_atoms": 80, "positions_from_the_learned_potential_A": [[0.49, 2.01, 7.11], [2.88, 2.8, 7.14], [0.42, 4.34, 7.84], [2.85, 0.48, 7.99], [1.84, 2.91, 9.33], [4.28, 1.94, 9.33], [1.95, 0.43, 10.21], [4.15, 4.15, 10.35], [0.55, 1.79, 11.57], [2.77, 2.77, 11.72], [0.41, 4.29, 12.54], [2.92, 0.56, 12.69], [1.79, 2.92, 13.91], [4.29, 1.94, 14.06], [1.94, 0.41, 14.89], [4.14, 4.14, 15.04], [0.56, 1.79, 16.26], [2.76, 2.76, 16.41], [0.41, 4.29, 17.24], [2.92, 0.56, 17.39], [1.79, 2.92, 18.61], [4.29, 1.94, 18.76], [1.94, 0.41, 19.59], [4.14, 4.14, 19.74], [0.56, 1.79, 20.96], [2.76, 2.76, 21.11], [0.41, 4.29, 21.94], [2.92, 0.56, 22.09], [1.79, 2.92, 23.31], [4.29, 1.94, 23.47], [1.93, 0.42, 24.28], [4.14, 4.13, 24.44], [0.59, 1.78, 25.68], [2.79, 2.76, 25.8], [0.5, 4.3, 26.58], [2.88, 0.57, 26.82], [1.87, 2.94, 28.0], [4.41, 1.77, 28.14], [1.71, 0.45, 28.96], [4.32, 3.97, 28.73], [0.49, 6.71, 7.11], [2.88, 7.5, 7.14], [0.42, 9.04, 7.84], [2.85, 5.18, 7.99], [1.84, 7.62, 9.33], [4.28, 6.64, 9.33], [1.95, 5.13, 10.21], [4.15, 8.85, 10.35], [0.55, 6.49, 11.57], [2.77, 7.47, 11.72], [0.41, 8.99, 12.54], [2.92, 5.27, 12.69], [1.79, 7.62, 13.91], [4.29, 6.64, 14.06], [1.94, 5.11, 14.89], [4.14, 8.84, 15.04], [0.56, 6.49, 16.26], [2.76, 7.46, 16.41], [0.41, 8.99, 17.24], [2.92, 5.27, 17.39], [1.79, 7.62, 18.61], [4.29, 6.64, 18.76], [1.94, 5.11, 19.59], [4.14, 8.84, 19.74], [0.56, 6.49, 20.96], [2.76, 7.46, 21.11], [0.41, 8.99, 21.94], [2.92, 5.27, 22.09], [1.79, 7.62, 23.31], [4.29, 6.64, 23.47], [1.95, 5.12, 24.28], [4.13, 8.85, 24.44], [0.57, 6.49, 25.64], [2.74, 7.49, 25.8], [0.36, 8.98, 26.64], [2.9, 5.31, 26.75], [1.74, 7.6, 27.99], [4.23, 6.77, 28.26], [2.13, 5.58, 29.03], [4.18, 8.99, 29.19], [3.26, 0.39, 48.89], [4.15, 7.15, 48.45], [2.69, 1.52, 48.7], [2.91, 8.11, 47.53], [0.41, 3.37, 47.44], [1.24, 9.15, 47.14], [3.54, 4.4, 47.2], [2.07, 6.56, 46.65], [4.43, 1.83, 46.6], [3.61, 8.78, 45.88], [1.22, 4.1, 45.9], [2.8, 5.17, 45.5], [0.5, 0.39, 45.48], [4.36, 6.23, 45.15], [2.01, 1.52, 45.14], [1.23, 8.32, 44.5], [3.53, 3.66, 44.56], [2.0, 5.81, 43.91], [4.37, 1.12, 43.92], [0.44, 6.88, 43.47], [2.81, 2.18, 43.48], [3.6, 7.94, 43.12], [1.26, 3.24, 43.11], [4.47, 5.4, 42.48], [2.12, 0.7, 42.48], [1.27, 7.54, 41.88], [3.62, 2.84, 41.88], [0.44, 3.89, 41.47], [2.79, 8.6, 41.47], [1.97, 4.95, 41.06], [4.32, 0.25, 41.06], [3.47, 7.09, 40.46], [1.12, 2.38, 40.46], [4.32, 4.52, 39.87], [1.97, 9.22, 39.87], [2.79, 5.57, 39.46], [0.44, 0.87, 39.46], [1.26, 6.62, 39.05], [3.61, 1.92, 39.05], [2.12, 4.06, 38.46], [4.47, 8.76, 38.46], [3.62, 6.2, 37.87], [1.27, 1.5, 37.87], [2.79, 2.55, 37.45], [0.44, 7.25, 37.45], [4.32, 3.61, 37.04], [1.97, 8.31, 37.04], [1.12, 5.74, 36.45], [3.47, 1.04, 36.45], [1.97, 3.22, 35.81], [4.34, 7.88, 35.8], [0.42, 4.29, 35.45], [2.8, 8.95, 35.46], [3.56, 5.33, 34.95], [1.23, 0.62, 35.1], [4.38, 2.83, 34.4], [2.02, 7.51, 34.37], [1.16, 4.93, 33.74], [3.61, 0.23, 33.79], [0.46, 1.33, 33.54], [2.7, 6.0, 33.37], [2.08, 2.32, 33.12], [4.23, 7.09, 32.87], [3.39, 4.6, 32.19], [1.22, 9.29, 32.45], [4.52, 2.03, 31.81], [1.84, 6.74, 31.58], [2.84, 2.87, 31.44], [0.38, 7.96, 31.4], [1.36, 4.3, 29.72], [2.67, 0.68, 30.26], [3.68, 5.78, 29.69]], "relaxed_positions_A": [[0.49, 2.01, 7.11], [2.88, 2.8, 7.14], [0.42, 4.34, 7.84], [2.85, 0.48, 7.99], [1.84, 2.91, 9.33], [4.28, 1.94, 9.33], [1.95, 0.43, 10.21], [4.15, 4.15, 10.35], [0.55, 1.79, 11.57], [2.77, 2.77, 11.72], [0.41, 4.29, 12.54], [2.92, 0.56, 12.69], [1.79, 2.92, 13.91], [4.29, 1.94, 14.06], [1.94, 0.41, 14.89], [4.14, 4.14, 15.04], [0.56, 1.79, 16.26], [2.76, 2.76, 16.41], [0.41, 4.29, 17.24], [2.92, 0.56, 17.39], [1.79, 2.92, 18.61], [4.29, 1.94, 18.76], [1.94, 0.41, 19.59], [4.14, 4.14, 19.74], [0.56, 1.79, 20.96], [2.76, 2.76, 21.11], [0.41, 4.29, 21.94], [2.92, 0.56, 22.09], [1.79, 2.92, 23.31], [4.29, 1.94, 23.47], [1.94, 0.4, 24.3], [4.14, 4.13, 24.45], [0.57, 1.77, 25.65], [2.78, 2.74, 25.79], [0.45, 4.3, 26.65], [2.92, 0.52, 26.79], [1.85, 2.88, 27.94], [4.35, 1.89, 28.13], [1.67, 0.49, 28.88], [4.32, 4.07, 28.95], [0.49, 6.71, 7.11], [2.88, 7.5, 7.14], [0.42, 9.04, 7.84], [2.85, 5.18, 7.99], [1.84, 7.62, 9.33], [4.28, 6.64, 9.33], [1.95, 5.13, 10.21], [4.15, 8.85, 10.35], [0.55, 6.49, 11.57], [2.77, 7.47, 11.72], [0.41, 8.99, 12.54], [2.92, 5.27, 12.69], [1.79, 7.62, 13.91], [4.29, 6.64, 14.06], [1.94, 5.11, 14.89], [4.14, 8.84, 15.04], [0.56, 6.49, 16.26], [2.76, 7.46, 16.41], [0.41, 8.99, 17.24], [2.92, 5.27, 17.39], [1.79, 7.62, 18.61], [4.29, 6.64, 18.76], [1.94, 5.11, 19.59], [4.14, 8.84, 19.74], [0.56, 6.49, 20.96], [2.76, 7.46, 21.11], [0.41, 8.99, 21.94], [2.92, 5.27, 22.09], [1.79, 7.62, 23.31], [4.29, 6.64, 23.47], [1.94, 5.11, 24.3], [4.13, 8.82, 24.43], [0.56, 6.49, 25.64], [2.75, 7.47, 25.84], [0.42, 8.96, 26.61], [2.92, 5.28, 26.8], [1.7, 7.56, 28.03], [4.17, 6.75, 28.35], [2.04, 5.39, 29.06], [4.17, 9.01, 29.2], [3.24, 0.58, 48.87], [4.13, 7.35, 48.43], [2.67, 1.71, 48.68], [2.9, 8.3, 47.51], [0.39, 3.56, 47.42], [1.22, 9.34, 47.12], [3.52, 4.59, 47.18], [2.05, 6.76, 46.62], [4.41, 2.03, 46.58], [3.59, 8.98, 45.85], [1.2, 4.29, 45.87], [2.79, 5.37, 45.48], [0.48, 0.59, 45.45], [4.34, 6.42, 45.13], [1.99, 1.72, 45.12], [1.21, 8.52, 44.48], [3.51, 3.85, 44.54], [1.98, 6.01, 43.88], [4.35, 1.32, 43.89], [0.43, 7.07, 43.45], [2.79, 2.37, 43.46], [3.58, 8.14, 43.09], [1.24, 3.44, 43.09], [4.45, 5.6, 42.46], [2.1, 0.9, 42.46], [1.25, 7.73, 41.86], [3.6, 3.03, 41.86], [0.42, 4.09, 41.45], [2.77, 8.79, 41.45], [1.95, 5.14, 41.04], [4.3, 0.44, 41.04], [3.45, 7.28, 40.44], [1.1, 2.58, 40.44], [4.3, 4.71, 39.85], [1.95, 9.41, 39.85], [2.78, 5.77, 39.44], [0.42, 1.07, 39.44], [1.24, 6.82, 39.03], [3.59, 2.12, 39.03], [2.1, 4.26, 38.44], [4.45, 8.96, 38.44], [3.6, 6.39, 37.85], [1.25, 1.69, 37.85], [2.77, 2.75, 37.43], [0.42, 7.45, 37.43], [4.3, 3.8, 37.02], [1.95, 8.5, 37.02], [1.1, 5.94, 36.43], [3.45, 1.24, 36.43], [1.95, 3.42, 35.82], [4.31, 8.09, 35.82], [0.4, 4.48, 35.43], [2.78, 9.16, 35.42], [3.55, 5.51, 34.94], [1.22, 0.81, 35.05], [4.39, 3.01, 34.4], [2.05, 7.69, 34.37], [1.18, 5.13, 33.77], [3.61, 0.42, 33.8], [0.44, 1.54, 33.48], [2.71, 6.18, 33.36], [2.03, 2.52, 33.06], [4.28, 7.21, 32.9], [3.37, 4.74, 32.22], [1.16, 9.47, 32.44], [4.43, 2.19, 31.8], [1.92, 7.0, 31.66], [2.79, 3.11, 31.35], [0.39, 8.09, 31.41], [1.16, 4.65, 30.22], [2.63, 0.63, 30.2], [3.54, 5.89, 29.76]], "largest_force_eV_per_A": 0.054}, "notes_on_the_results": {"warnings": ["Alone, the slab of RuSi has states deep in its gap, as a face that isn't fully reconstructed does. Its bare levels, the dipole and the work may therefore be far from a real surface's, and so may the line-up where the crystals hardly bond.", "Alone, the slab of TeO₃ carries a field, by which its bare levels were moved 0.19 eV.", "Alone, the slab of TeO₃ has states deep in its gap, as a face that isn't fully reconstructed does. Its bare levels, the dipole and the work may therefore be far from a real surface's, and so may the line-up where the crystals hardly bond.", "In r²SCAN's narrower gaps the two crystals' bands overlap, so charge that passes between them may make the offsets too small.", "The joined cell has rearranged, moving an atom of O in TeO₃ by 1.7 Å, and another search could end elsewhere.", "The crystals have begun to react or mix, and the values include that. These atoms have lost at least half of their shortest bonds to their own crystal, and are bonded to the other: 3 O of TeO₃ (from Te to Si).", "Alone, the slab of TeO₃ has rearranged, moving an atom of O by 1.4 Å. Its bare levels are that slab's, and the work is measured against it."]}, "run_times": ["structure search with the learned potential PET-MAD and D3 (152 atoms): 471 s on 16 vCPUs (Intel Xeon).", "r²SCAN+rVV10 potentials and edges of a bulk crystal in our DFT code, 2 runs (8 atoms): 6 to 7 s each on 16 vCPUs (AMD EPYC, Intel Xeon).", "HSE06 band edges of a bulk crystal in our DFT code, 2 runs (8 atoms): 9 to 11 s each on 16 vCPUs (AMD EPYC).", "r²SCAN+rVV10 relaxation of a slab in our DFT code, 3 runs (72 to 152 atoms): 68 to 1,111 s each on 16 vCPUs (AMD EPYC, Intel Xeon).", "r²SCAN+rVV10 single point of a slab in our DFT code, 3 runs (72 to 152 atoms): 62 to 323 s each on 16 vCPUs (AMD EPYC, Intel Xeon)."]}